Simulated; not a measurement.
{"property": "cleavage", "host": "HfO2", "host_structure": "baddeleyite", "plane": "(1 0 0)", "series": ["The cleavage of baddeleyite HfO2", "The cleavage of baddeleyite crystals on (1 0 0)"], "definition": "The work of separation is the energy to part the crystal at a cut, per unit area, and so is the sum of the two new faces' energies. The rigid one moves the two sides apart with no atom relaxed, and the traction is its slope with the opening. The cut is the one with the lowest relaxed work that was found in the plane's own cell, and the lowest work also counts any wider cell that was searched. Griffith's toughness is the stress intensity at which a sharp mode-I crack on this plane releases the lowest work, by anisotropic elasticity in plane strain. It is given as a range over the directions of the crack's front. It leaves out lattice trapping and plastic flow, so a ductile metal's real toughness is far higher. The z axis is the plane's normal, so a slab's upper face is (1 0 0).", "method": "r²SCAN in VASP 6.6.1 (a patched build), on 48 atoms that are 20.2 Å thick, in a cell of 5.18 × 5.28 Å, with about 12.5 Å of vacuum once they're apart. The learned potential PET-MAD ranked 21 cuts of the plane's own cell, and searched the lowest for other forms, in 134 relaxations from shakes and bursts of heat. It searched 3 doubled cells likewise, for reconstructions and stepped cuts, in 2994 more. r²SCAN then relaxed the starts that are listed, and every value and structure here is DFT's. No atom was added or removed, and a reconstruction of a longer period would be missed. Forms in which N or O pairs as in a molecule were left out, where there was any other. Proposed forms in which a layer peels off were left out, since in a metastable crystal they begin another phase. So were clean faces on which the search's heat or hard shakes had put an atom on another element's site, or sunk one metal below another, which takes diffusion. The slab's middle, with 12 of its atoms, was held as in the crystal. The rest was relaxed on 8 k-points, and the energy is on 18 k-points, with Gaussian smearing of 0.07 eV and, where its faces differ, a dipole correction. A relaxation had that only if the slab has a gap and its two vacuum levels differ by over 1 eV. The closed cell has the same points in the plane, and its cut was opened by lengthening its third vector. All values are from plane waves to 600 eV and the PAW datasets Hf_sv_GW and O_GW_new. Stresses were corrected for the basis's Pulay stress. Moments, parallel on each face, were tried on the atoms that lose bonds, in the rigid cut and in any low slab with a gap under 0.6 eV. A magnetic state is given if it's over 4 meV lower, so where moments are just setting in, a traction can be too high by a few per cent of the peak. PBEsol and r²SCAN+rVV10 repeated the key energies, and the traction at r²SCAN's peak, as single points on its structures, strained to their own lattices, but for r²SCAN+rVV10, which is on r²SCAN's. HSE06 repeated the relaxed work on the unstrained structures and 8 k-points, with r²SCAN's change to the finer mesh added. The other functionals had the starting moments of r²SCAN's magnetic states, and tried no others. Bader's charges are from critic2. Neighbours are listed out to 2.49 Å, or to 1.22 times the nearest one's distance if that is more, and gaps are those on the k-mesh. There is no spin–orbit coupling, zero-point motion or temperature.", "known_errors": "On the cases calculated so far, the main method missed its check against published measurements, most of them taken from abstracts or at second hand: Griffith's toughness was off by 31% (0.18 MPa√m) at the median of 37 measured planes of brittle crystals, and too low in 25, and the order was right in 92% of the pairs whose measurements differ by over 30%. The plane of lowest toughness was one that is seen to cleave most readily in 36 of 47 crystals. In a sample of planes, a finer k-mesh or a thicker slab moved the work by under 1%, but by 3% where a face reconstructs deeply. Single points in a second code, our DFT code, on the same structures gave most works within 2%, and all within about 4%. With dispersion a slab still attracts its images: twice the vacuum raised such functionals' works by up to 0.013 J/m², which is 3% of a layered crystal's. A harder search of the wider cells was then added wherever a wider form competes, except in metallic elements, but such a plane may have a still lower one. The traction is that of the cut of the lowest rigid work, and on the learned potential another cut's peak is over 10% lower in 4% of planes.", "rigid_work_of_separation_J_per_m2": {"r2SCAN": 4.97, "PBEsol": 4.65, "r2SCAN+rVV10": 5.44}, "relaxed_work_of_separation_J_per_m2": {"r2SCAN": 3.91, "PBEsol": 3.62, "r2SCAN+rVV10": 4.38, "HSE06": 3.63}, "agreement_on_the_lowest_work": "The methods span 0.76 J/m², or 20% of their mean size.", "peak_traction_GPa": {"r2SCAN": 40.7, "PBEsol": 39.0, "r2SCAN+rVV10": 42.2}, "agreement_on_the_traction": "The methods span 3.2 GPa, or 8% of their mean size.", "opening_at_the_peak_r2SCAN_ang": 0.45, "Griffith_toughness_r2SCAN_MPa_sqrt_m": [1.07, 1.15], "stiffness_along_the_normal_r2SCAN_GPa": 380, "cut": {"bonds_broken_in_the_cell": "4 Hf–O of 2.05 Å", "outermost_atoms": "2 O on both faces", "gap_between_its_atomic_planes_ang": 0.72, "bonds_broken_per_nm2": 14.6, "rigid_work_per_broken_bond_r2SCAN_eV": 2.12}, "perfect_crystal_r2SCAN": {"space_group": "P2_1/c (14)", "conventional_cell_to_which_the_indices_refer": {"a_ang": 5.109, "b_ang": 5.18, "c_ang": 5.281, "beta": 99.51}, "gap_eV": 4.55, "atoms": [{"element": "O", "neighbours_ang": "2 Hf at 2.047, 1 Hf at 2.136", "bader_charge_e": -1.3}, {"element": "Hf", "neighbours_ang": "2 O at 2.047, 2 O at 2.137, 1 O at 2.163, 2 O at 2.235", "bader_charge_e": 2.66}, {"element": "O", "neighbours_ang": "1 Hf at 2.139, 1 Hf at 2.163, 2 Hf at 2.235, 1 O at 2.530, 1 O at 2.565", "bader_charge_e": -1.36}]}, "rigid_opening_r2SCAN": {"columns": ["opening_ang", "energy_J_per_m2", "traction_GPa", "gap_eV"], "rows": ["0 | 0.0 | 0.02 | 4.55", "0.15 | 0.219 | 26.2 | 4.18", "0.3 | 0.712 | 37.7 | 3.9", "0.45 | 1.306 | 40.7 | 3.7", "0.6 | 1.905 | 38.7 | 3.57", "0.8 | 2.625 | 33.0 | 3.45", "1.05 | 3.341 | 24.5 | 3.38", "1.4 | 4.015 | 14.8 | 3.33", "1.9 | 4.527 | 6.79 | 3.3", "2.6 | 4.818 | 2.38 | 3.27", "3.6 | 4.94 | 0.55 | 3.24", "apart | 4.973 | – | 3.28"]}, "starts_on_the_coarser_mesh_r2SCAN": [{"start": "the rigid cut", "work_J_per_m2": 3.91, "ended": "as the one given"}, {"start": "the rigid cut", "cut": {"bonds_broken_in_the_cell": "2 Hf–O of 2.04 Å, 2 Hf–O of 2.05 Å, 2 Hf–O of 2.14 Å, 2 O–O of 2.53 Å", "outermost_atoms": "1 O on both faces", "shape": "the sides interlock by 0.72 Å"}, "work_J_per_m2": 4.8}, {"start": "a shake of the best", "work_J_per_m2": 3.91}], "relaxed_slab_r2SCAN": {"slab_gap_eV": 4.19, "ionisation_energy_of_the_highest_filled_level_which_may_be_a_surface_state_eV": 7.54, "outermost_atoms_of_either_face": [{"element": "O", "depth_ang": 0.0, "moved_outwards_ang": -0.06, "moved_sideways_ang": 0.18, "neighbours_ang": "1 Hf at 1.953, 1 Hf at 1.979", "bader_charge_e": -1.21}, {"element": "Hf", "depth_ang": 1.03, "moved_outwards_ang": -0.05, "moved_sideways_ang": 0.15, "neighbours_ang": "1 O at 1.953, 1 O at 1.979, 1 O at 2.090, 1 O at 2.191, 1 O at 2.239, 1 O at 2.312", "bader_charge_e": 2.57}, {"element": "O", "depth_ang": 1.78, "moved_outwards_ang": 0.06, "moved_sideways_ang": 0.02, "neighbours_ang": "1 Hf at 2.179, 1 Hf at 2.191, 1 Hf at 2.253, 1 Hf at 2.312, 2 O at 2.589, 2 O at 2.644", "bader_charge_e": -1.38}, {"element": "O", "depth_ang": 2.46, "moved_outwards_ang": -0.1, "moved_sideways_ang": 0.04, "neighbours_ang": "1 Hf at 2.090, 1 Hf at 2.122, 2 Hf at 2.234, 1 O at 2.527", "bader_charge_e": -1.33}], "structure": {"cell_ang": [[5.18, 0.0, 0.0], [0.0, 5.281, 0.0], [0.0, 0.0, 31.9]], "atoms_ang": ["O -1.650 -1.059 6.306", "O -0.940 -3.699 6.306", "Hf -0.364 -0.008 7.335", "Hf -2.226 -2.648 7.335", "O -3.949 -1.305 8.091", "O -3.821 -3.945 8.091", "O -1.325 1.169 8.770", "O -1.265 -1.471 8.770", "Hf -2.847 -0.097 9.532", "Hf -4.923 -2.737 9.532", "O -4.330 0.794 10.567", "O -3.440 -1.846 10.567", "O -1.755 -0.057 11.294", "O -0.835 -2.697 11.294", "Hf -0.228 0.825 12.323", "Hf -2.362 -1.816 12.323", "O -3.929 -0.466 13.185", "O -3.841 -3.106 13.185", "O -1.336 2.047 13.712", "O -1.254 -0.593 13.712", "Hf -2.807 0.756 14.575", "Hf -4.963 -1.884 14.575", "O -4.331 1.639 15.610", "O -3.439 -1.001 15.610", "O -1.741 0.785 16.327", "O -0.849 -1.855 16.327", "Hf -0.217 1.668 17.362", "Hf -2.373 -0.972 17.362", "O -3.926 0.377 18.224", "O -3.844 -2.263 18.224", "O -1.339 2.890 18.752", "O -1.251 0.250 18.752", "Hf -2.818 1.600 19.613", "Hf -4.953 -1.041 19.613", "O -4.345 2.481 20.643", "O -3.425 -0.159 20.643", "O -1.740 1.630 21.370", "O -0.850 -1.010 21.370", "Hf -0.257 2.521 22.405", "Hf -2.333 -0.119 22.405", "O -3.915 1.255 23.167", "O -3.855 -1.385 23.167", "O -1.359 3.729 23.846", "O -1.231 1.089 23.846", "Hf -2.954 2.432 24.602", "Hf -4.816 -0.208 24.602", "O -4.240 3.483 25.630", "O -3.530 0.843 25.630"]}}, "run_times": ["r²SCAN relaxation of the crystal, in VASP (12 atoms): 410 s on 32 vCPUs (AMD EPYC).", "a search of cuts and their faces on the learned potential PET-MAD (48 atoms): 579 s on 16 vCPUs (AMD EPYC).", "r²SCAN relaxation of a slab, in VASP, 2 runs (48 atoms): 4,685 to 8,657 s each on 32 vCPUs (AMD EPYC).", "r²SCAN relaxation of a slab, from a shake, in VASP (48 atoms): 2,861 s on 32 vCPUs (AMD EPYC).", "r²SCAN single point of a slab, in VASP, 5 runs (48 atoms): 663 to 1,774 s each on 32 vCPUs (AMD EPYC, Intel Xeon).", "r²SCAN single point of the closed cell, in VASP, 2 runs (48 atoms): 409 to 570 s each on 32 vCPUs (AMD EPYC).", "r²SCAN single point of a partly opened cut, in VASP, 10 runs (48 atoms): 258 to 698 s each on 32 vCPUs (AMD EPYC, Intel Xeon).", "PBEsol relaxation of the crystal, in VASP (12 atoms): 222 s on 32 vCPUs (AMD EPYC).", "PBEsol single point of the closed cell, in VASP (48 atoms): 120 s on 32 vCPUs (AMD EPYC).", "PBEsol single point of a slab, in VASP, 2 runs (48 atoms): 349 to 630 s each on 32 vCPUs (AMD EPYC).", "PBEsol single point of a partly opened cut, in VASP (48 atoms): 258 s on 32 vCPUs (Intel Xeon).", "r²SCAN+rVV10 single point of the closed cell, in VASP (48 atoms): 520 s on 32 vCPUs (AMD EPYC).", "r²SCAN+rVV10 single point of a slab, in VASP, 2 runs (48 atoms): 720 to 1,156 s each on 32 vCPUs (AMD EPYC).", "r²SCAN+rVV10 single point of a partly opened cut, in VASP (48 atoms): 376 s on 32 vCPUs (AMD EPYC).", "HSE06 single point of the closed cell, in VASP (48 atoms): 8,538 s on 32 vCPUs (AMD EPYC).", "HSE06 single point of a slab, in VASP (48 atoms): 13,125 s on 32 vCPUs (Intel Xeon).", "a search of faces in a wider cell on the learned potential PET-MAD, 6 runs (96 atoms): 2,447 to 7,634 s each on 16 vCPUs (AMD EPYC).", "r²SCAN phonons and stiffness of the unstrained crystal, in VASP (24 atoms): 1,465 s on 32 vCPUs (Intel Xeon)."]}